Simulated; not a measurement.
{"material": "Pnma Sb₂Se₃(101) on Ia-3 Mg₃P₂(110)", "family": "junctions of semiconductors and insulators", "design": {"substrate": "Mg3P2", "film": "Sb2Se3", "fit": 1}, "method": "One abrupt interface between two stoichiometric slabs in vacuum, at 0 K, with the film strained to the substrate. Indices are on the axes of each space group's standard setting. Each crystal was relaxed beforehand in r²SCAN+rVV10 in VASP. The learned potential PET-MAD ranked its faces and endings, and with D3 chose the arrangement, and but for magnetic metals and some other magnets set the film's thinning and inner displacements and each slab's far face, which DFT holds as they are. r²SCAN+rVV10 in our DFT code (PAW, 480 eV, dipole correction) relaxed up to 6 Å on each side of the interface, and the same atoms of each slab alone, for up to three pairs of endings. The values are those of the pair with the highest work of separation less the cost of its two cuts, which is the potential's less what the bare slabs gain in DFT. Band edges are those of the unstrained bulk crystals in HSE06, plus any spin–orbit shift from r²SCAN in VASP, lined up by the atoms' potentials in each slab's middle, and followed to the interface along any field there.", "check_against_measurements": {"summary": "The valence offsets were compared with published measurements on 103 pairs, whatever face was measured, and the conduction offsets on 40, many of them derived from measured gaps. They were 0.91 and 0.93 eV off (root mean square). Half of the valence offsets were within 0.38 eV, but 19 missed by over 1 eV, and the worst by 3.9 eV. Sorted afterwards, those with a face that is said to be made neutral by a partly filled plane, or with a warning of a field, did no better than predicting no change, and those with a gap of over 6 eV were about 1.2 eV off. The work and the dipole are unchecked. About a fifth of the library was added after this comparison: most of its magnets, ordered alloys and semimetals, every crystal of over 24 atoms, and those with Pr, Nd or a noble gas.", "properties": {"valence offset": {"bar": "missed, with a mean error in a change of 0.92 eV, against a bar of 0.35 and 1.76 for predicting no change", "least_change_taken_as_resolved": "0.95 eV"}, "conduction offset": {"bar": "missed, with a mean error in a change of 0.70 eV, against a bar of 0.35 and 1.42 for predicting no change", "least_change_taken_as_resolved": "0.95 eV"}}}, "warnings": ["Only those faces of Mg₃P₂ that have small cells were tried, so it may have one of lower energy.", "Nothing tests how far the two crystals would react in time, or whether this interface could be grown. Other faces, endings or oxygen contents can give very different values."], "caution": "Some of these results are doubtful; see the notes after them.", "substrate": {"formula": "Mg3P2", "space_group": "Ia-3", "lattice_lengths_A": [11.969, 11.969, 11.969], "face": "(110)", "cells_in_the_ending": 1, "outer_planes_before_relaxing": "Mg₃P₃, Mg₃P at 0.5 Å, Mg₄P₃ at 2.3 Å, Mg₂P at 2.5 Å", "on_the_relaxed_bare_face": "each element's outermost atom lies at a depth of 0.0 Å for P and 0.2 Å for Mg", "hse06_gap_eV": 2.23, "r2scan_rvv10_gap_without_spin_orbit_coupling_eV": 1.91, "spin_orbit_coupling_included": false, "bare_ionisation_energy_eV": 5.44, "bare_electron_affinity_eV": 3.21}, "film": {"formula": "Sb2Se3", "space_group": "Pnma", "lattice_lengths_A": [11.993, 3.991, 11.636], "face": "(101)", "cells_in_the_ending": 1, "outer_planes_before_relaxing": "Se, Se at 1.4 Å, Sb at 1.8 Å, SbSe at 2.2 Å", "on_the_relaxed_bare_face": "each element's outermost atom lies at a depth of 0.0 Å for Se and 1.7 Å for Sb", "note": "The lattice lengths are the unstrained crystal's, and the bare levels the strained film's.", "hse06_gap_eV": 1.34, "r2scan_rvv10_gap_without_spin_orbit_coupling_eV": 1.12, "spin_orbit_coupling_included": true, "bare_ionisation_energy_eV": 5.88, "bare_electron_affinity_eV": 4.54}, "fit": "3 cells of Sb₂Se₃(101) on 2 of Mg₃P₂(110), with [010] along [001], in 202.6 Å² and 380 atoms; the film is strained by +1.3% and −0.1% in the plane and +0.1% along its normal", "values": {"valence_offset_eV": 0.22, "conduction_offset_eV": -0.67, "work_of_separation_J_per_m2": 0.58, "shortest_distance_across_A": 2.28, "interface_dipole_eV": 0.65, "alignment": "straddling (type I), with the lower conduction edge in Sb₂Se₃ and the higher valence edge in Sb₂Se₃"}, "standard_errors": {"valence_offset_eV": 0.1, "conduction_offset_eV": 0.1, "interface_dipole_eV": 0.14}, "definitions": {"valence_offset_eV": "The film's valence edge less the substrate's.", "conduction_offset_eV": "The film's conduction edge less the substrate's.", "work_of_separation_J_per_m2": "The energy to part the interface into two relaxed slabs, with the film still strained.", "shortest_distance_across_A": "The shortest distance between an atom of the substrate and one of the film.", "interface_dipole_eV": "How far joining raises the film's levels against the substrate's, from where a common vacuum level puts them.", "standard_errors": "Rough allowances for tied endings, a field in a slab, charge in r²SCAN's bands or a semimetal's gap on the k-mesh. They aren't statistical, and leave out the method's own error."}, "search": ["the learned potential PET-MAD, with D3's dispersion, relaxed 64 placings of 2 pairs of endings, and has a work of separation of 0.64 J/m² for this one", "Mg₃P₂ ends, before relaxing and in one cell of its face, in Mg₃P₃, Mg₃P at 0.5 Å, Mg₄P₃ at 2.3 Å, Mg₂P at 2.5 Å", "Sb₂Se₃ ends, before relaxing and in one cell of its face, in Se, Se at 1.4 Å, Sb at 1.8 Å, SbSe at 2.2 Å"], "other_endings": ["in the same DFT with Mg₃P₂ ending in Mg₄P₃, Mg₂P at 0.4 Å, Mg₃P₃ at 2.2 Å, Mg₃P at 2.5 Å, which ranks 0.00 J/m² behind: valence offset +0.03 eV, conduction offset −0.86 eV, dipole +0.36 eV and work of separation 0.57 J/m², with a bare ionisation energy of 5.54 eV for Mg₃P₂ and Se–P nearest across (its joined cell's furthest atom, of Se, moved 3.22 Å; less sure, for a rearranged joined cell and the start of a reaction or of mixing)", "another pair of endings ties with the first, in this ranking or in the potential's alone, so its values could have come first"], "bonding": "shortest distance across 2.28 Å (Se–P, the film's atom first); contacts within 1.17 times their covalent radii and 0.7 Å of both atoms' shortest: Se–P 0.5 per nm² at 2.28 Å, Se–Mg 5.4 per nm² at 2.50–2.89 Å, Sb–P 1.5 per nm² at 2.60–2.84 Å", "structure": {"cell_A": [[6.91, 9.772, 0.0], [-13.82, 9.772, 0.0], [0.0, 0.0, 60.48]], "symbols": "P Mg Mg Mg P P Mg Mg Mg P Mg Mg P Mg P P Mg P Mg Mg P Mg Mg Mg P P Mg Mg Mg P Mg Mg P Mg P P Mg P Mg Mg P Mg Mg Mg P P Mg Mg Mg P Mg Mg P Mg P P Mg P Mg Mg P Mg Mg Mg P P Mg Mg Mg P Mg Mg P Mg P P Mg P Mg Mg P Mg Mg Mg P P Mg Mg Mg P Mg Mg P Mg P P Mg P Mg Mg P Mg Mg Mg P P Mg Mg Mg P Mg Mg P Mg P P Mg P Mg Mg P Mg Mg Mg P P Mg Mg Mg P Mg Mg P Mg P P Mg P Mg Mg P Mg Mg Mg P P Mg Mg Mg P Mg Mg P Mg P P Mg P Mg Mg P Mg Mg Mg P P Mg Mg Mg P Mg Mg P Mg P P Mg P Mg Mg P Mg Mg Mg P P Mg Mg Mg P Mg Mg P Mg P P Mg P Mg Mg Se Se Sb Se Sb Sb Se Sb Se Se Se Se Sb Se Sb Sb Se Sb Se Se Se Se Sb Se Sb Sb Se Sb Se Se Se Se Sb Se Sb Sb Se Sb Se Se Se Se Sb Se Sb Sb Se Sb Se Se Se Se Sb Se Sb Sb Se Sb Se Se Se Se Sb Se Sb Sb Se Sb Se Se Se Se Sb Se Sb Sb Se Sb Se Se Se Se Sb Se Sb Sb Se Sb Se Se Se Se Sb Se Sb Sb Se Sb Se Se Se Se Sb Se Sb Sb Se Sb Se Se Se Se Sb Se Sb Sb Se Sb Se Se Se Se Sb Se Sb Sb Se Sb Se Se Se Se Sb Se Sb Sb Se Sb Se Se Se Se Sb Se Sb Sb Se Sb Se Se Se Se Sb Se Sb Sb Se Sb Se Se Se Se Sb Se Sb Sb Se Sb Se Se Se Se Sb Se Sb Sb Se Sb Se Se", "substrate_atoms": 200, "positions_from_the_learned_potential_A": [[1.97, 6.04, 7.07], [6.28, 9.11, 7.46], [-7.91, 10.85, 7.36], [-9.42, 15.61, 7.46], [-8.9, 13.15, 7.34], [-1.82, 8.32, 7.26], [-6.5, 13.44, 7.82], [2.37, 3.72, 7.72], [-0.38, 6.37, 7.6], [-5.43, 11.17, 7.49], [-0.86, 9.65, 9.1], [2.41, 7.29, 9.21], [5.07, 7.51, 9.21], [-0.62, 2.53, 9.38], [-1.61, 4.9, 9.43], [-8.68, 9.75, 9.47], [-6.22, 16.98, 9.41], [-11.96, 12.06, 9.68], [-9.35, 12.22, 9.72], [-6.13, 9.91, 9.72], [-1.57, 8.42, 11.39], [-6.27, 13.47, 11.44], [-9.29, 16.08, 11.41], [-0.59, 6.02, 11.53], [1.91, 6.34, 11.58], [-5.03, 11.22, 11.58], [2.39, 3.88, 11.67], [0.93, 8.78, 11.72], [-12.87, 10.72, 11.73], [-8.79, 13.57, 11.77], [4.42, 9.77, 13.41], [-2.63, 7.52, 13.46], [-5.35, 14.77, 13.48], [-9.54, 11.93, 13.63], [-8.64, 17.1, 13.68], [-12.09, 12.22, 13.68], [-0.83, 2.73, 13.74], [1.89, 9.66, 13.88], [2.63, 7.14, 13.91], [-7.88, 14.66, 13.96], [-5.02, 10.88, 15.6], [2.49, 3.9, 15.66], [-0.97, 5.87, 15.66], [-12.76, 10.79, 15.72], [-1.89, 8.32, 15.8], [-8.8, 13.21, 15.8], [0.61, 8.66, 15.88], [5.85, 8.37, 15.94], [-7.52, 10.98, 15.94], [1.56, 6.22, 16.0], [-7.74, 14.56, 17.64], [-4.51, 12.18, 17.69], [1.56, 2.56, 17.72], [2.85, 7.46, 17.86], [-8.64, 9.77, 17.92], [-1.73, 4.89, 17.92], [-9.76, 12.09, 17.97], [-8.47, 16.99, 18.12], [-2.4, 7.36, 18.14], [0.83, 4.98, 18.19], [-8.47, 13.32, 19.83], [0.61, 8.57, 19.89], [-12.76, 11.17, 19.89], [-7.52, 10.88, 19.95], [-5.02, 11.22, 20.03], [1.89, 6.34, 20.03], [5.85, 8.76, 20.12], [-5.94, 13.68, 20.17], [-9.4, 15.64, 20.17], [-1.89, 8.67, 20.23], [0.96, 4.85, 21.84], [-9.57, 12.4, 21.9], [-8.84, 9.88, 21.9], [-6.09, 16.81, 22.1], [-12.11, 12.17, 22.19], [5.19, 7.37, 22.16], [2.63, 7.63, 22.19], [-1.57, 4.73, 22.31], [-4.28, 12.06, 22.35], [-11.36, 9.73, 22.44], [1.94, 5.98, 24.0], [5.9, 8.81, 24.22], [-7.91, 10.74, 24.03], [-9.33, 15.69, 24.17], [-8.76, 13.22, 24.22], [-1.91, 8.29, 24.2], [-6.27, 13.61, 24.37], [2.43, 3.52, 24.41], [-0.53, 6.12, 24.27], [-5.41, 11.09, 24.37], [-0.75, 9.4, 26.1], [2.28, 7.16, 26.21], [4.92, 7.37, 26.25], [-0.44, 2.82, 26.5], [-1.38, 5.05, 26.27], [1.69, 9.6, 26.09], [-6.54, 16.52, 26.22], [-11.77, 12.14, 26.66], [-9.27, 12.1, 26.41], [-6.24, 9.77, 26.37], [-8.4, 6.04, 7.07], [-4.09, 9.11, 7.46], [2.46, 10.85, 7.36], [-5.97, 5.84, 7.46], [1.46, 13.15, 7.34], [-5.28, 18.09, 7.26], [-3.04, 3.67, 7.82], [-1.09, 13.49, 7.72], [-3.84, 16.14, 7.6], [-1.98, 1.4, 7.49], [-11.23, 9.65, 9.1], [-7.96, 7.29, 9.21], [-5.29, 7.51, 9.21], [-4.08, 12.3, 9.38], [-5.07, 14.67, 9.43], [1.68, 9.75, 9.47], [-2.76, 7.21, 9.41], [-1.6, 12.06, 9.68], [1.01, 12.22, 9.72], [4.23, 9.91, 9.72], [-5.03, 18.2, 11.39], [-2.82, 3.7, 11.44], [-5.83, 6.31, 11.41], [-4.05, 15.8, 11.53], [-8.46, 6.34, 11.58], [-1.58, 1.45, 11.58], [-1.07, 13.65, 11.67], [-9.44, 8.78, 11.72], [-2.51, 10.72, 11.73], [-5.33, 3.8, 11.77], [-5.94, 9.77, 13.41], [-6.08, 17.29, 13.46], [-1.89, 5.0, 13.48], [0.83, 11.93, 13.63], [-5.18, 7.33, 13.68], [-1.73, 12.22, 13.68], [-4.28, 12.5, 13.74], [-8.47, 9.66, 13.88], [-7.74, 7.14, 13.91], [-4.42, 4.89, 13.96], [-1.56, 1.11, 15.6], [-0.97, 13.68, 15.66], [-4.42, 15.64, 15.66], [-2.4, 10.79, 15.72], [-5.35, 18.09, 15.8], [1.56, 13.21, 15.8], [-9.76, 8.66, 15.88], [-4.51, 8.37, 15.94], [2.85, 10.98, 15.94], [-1.89, 16.0, 16.0], [-4.28, 4.79, 17.64], [-1.06, 2.41, 17.69], [-1.89, 12.33, 17.72], [-7.52, 7.46, 17.86], [1.73, 9.77, 17.92], [-5.18, 14.66, 17.92], [0.6, 12.09, 17.97], [-5.02, 7.21, 18.12], [-5.85, 17.13, 18.14], [-2.63, 14.75, 18.19], [1.89, 13.32, 19.83], [-9.76, 8.57, 19.89], [-2.4, 11.17, 19.89], [2.85, 10.88, 19.95], [-1.56, 1.45, 20.03], [-8.47, 6.34, 20.03], [-4.51, 8.76, 20.12], [-2.49, 3.9, 20.17], [-5.94, 5.87, 20.17], [-12.26, 8.67, 20.23], [-2.51, 14.68, 21.85], [0.86, 12.4, 21.93], [1.58, 9.9, 21.91], [-2.61, 7.0, 22.06], [-1.71, 12.23, 22.12], [-5.18, 7.33, 22.17], [-7.73, 7.64, 22.18], [-5.02, 14.56, 22.31], [-0.86, 2.24, 22.43], [-0.95, 9.78, 22.42], [-8.46, 6.04, 24.03], [-4.34, 8.87, 24.05], [2.61, 10.76, 24.05], [-5.87, 5.87, 24.14], [1.62, 13.22, 24.28], [-5.4, 18.06, 24.35], [-2.73, 3.87, 24.51], [-1.03, 13.36, 24.32], [-4.06, 15.81, 24.45], [-1.79, 1.39, 24.7], [-11.18, 9.78, 25.95], [-8.05, 7.23, 26.18], [-5.34, 7.41, 26.18], [-4.39, 12.32, 26.4], [-5.1, 14.65, 26.38], [-8.72, 9.67, 26.27], [-2.81, 6.98, 26.35], [-1.77, 11.73, 26.08], [0.87, 11.95, 26.34], [4.1, 9.75, 26.62], [-1.27, 3.9, 53.41], [-2.69, 7.34, 52.2], [-0.55, 5.83, 51.76], [-5.61, 9.39, 51.71], [-8.15, 8.74, 51.27], [-4.48, 6.16, 50.37], [-9.05, 11.83, 50.33], [-11.93, 11.43, 49.73], [-2.54, 4.79, 49.35], [1.54, 4.33, 49.02], [-7.88, 8.56, 48.68], [-3.85, 8.15, 48.18], [-8.26, 11.28, 47.94], [-11.16, 10.87, 47.33], [-1.86, 6.73, 47.31], [1.87, 4.11, 46.37], [-0.74, 3.52, 46.2], [-5.71, 7.04, 45.82], [-3.55, 5.51, 45.45], [-8.37, 8.91, 45.28], [-4.69, 8.75, 44.04], [-9.51, 12.16, 43.87], [-7.35, 10.62, 43.49], [1.51, 4.37, 43.13], [-1.11, 3.78, 42.96], [-11.19, 10.94, 42.02], [-1.9, 6.79, 42.0], [-4.79, 6.41, 41.39], [-9.23, 9.52, 41.1], [-5.15, 9.09, 40.65], [-0.79, 3.54, 40.33], [-10.53, 12.88, 39.86], [-1.14, 6.23, 39.58], [-4.04, 5.84, 38.97], [-8.56, 11.47, 38.95], [-4.83, 8.85, 38.01], [-7.44, 8.26, 37.84], [1.41, 2.01, 37.47], [-10.25, 10.25, 37.1], [-1.25, 3.88, 36.92], [2.43, 3.72, 35.68], [-2.39, 7.12, 35.51], [-0.23, 5.59, 35.14], [-5.2, 9.11, 34.77], [-7.81, 8.52, 34.6], [-4.07, 5.91, 33.66], [-8.79, 11.52, 33.51], [-11.6, 11.22, 32.85], [-2.09, 4.6, 32.52], [1.77, 4.08, 32.07], [-7.53, 8.23, 31.92], [-3.52, 7.94, 31.62], [-7.92, 10.9, 31.18], [-10.93, 10.63, 30.38], [-1.76, 6.53, 30.4], [2.15, 3.48, 29.16], [-0.49, 3.01, 29.2], [-5.55, 7.28, 28.72], [-3.66, 5.36, 28.76], [-5.66, 11.07, 28.42], [3.34, 10.41, 53.41], [-5.0, 4.09, 52.2], [-2.86, 2.57, 51.76], [-7.92, 6.13, 51.71], [-3.54, 15.26, 51.27], [0.13, 12.67, 50.37], [-11.35, 8.57, 50.33], [-7.32, 17.95, 49.73], [2.07, 11.3, 49.35], [-0.76, 1.08, 49.02], [-3.27, 15.07, 48.68], [-6.15, 4.9, 48.18], [-10.56, 8.02, 47.94], [-6.55, 17.39, 47.33], [-4.16, 3.47, 47.31], [-0.43, 0.85, 46.37], [3.87, 10.03, 46.2], [-1.11, 13.55, 45.82], [1.06, 12.02, 45.45], [-3.77, 15.42, 45.28], [-6.99, 5.5, 44.04], [-11.81, 8.9, 43.87], [-9.65, 7.37, 43.49], [-0.8, 1.11, 43.13], [3.5, 10.29, 42.96], [-6.59, 17.46, 42.02], [-4.2, 3.53, 42.0], [-0.18, 12.93, 41.39], [-4.62, 16.04, 41.1], [-7.45, 5.83, 40.65], [3.81, 10.05, 40.33], [-12.84, 9.62, 39.86], [-3.44, 2.97, 39.58], [0.57, 12.35, 38.97], [-10.86, 8.21, 38.95], [-7.13, 5.59, 38.01], [-2.83, 14.77, 37.84], [6.01, 8.52, 37.47], [-5.64, 16.76, 37.1], [3.35, 10.39, 36.92], [0.13, 0.46, 35.68], [-4.69, 3.86, 35.51], [-2.53, 2.33, 35.14], [-7.5, 5.85, 34.77], [-3.2, 15.03, 34.6], [0.53, 12.42, 33.66], [-11.07, 8.29, 33.51], [-7.05, 17.51, 32.88], [2.5, 10.96, 32.57], [-0.5, 0.74, 32.18], [-3.0, 14.81, 31.91], [-5.67, 4.67, 31.69], [-10.16, 7.63, 31.19], [-6.21, 17.03, 30.45], [-3.76, 3.3, 30.54], [-0.05, 0.4, 29.67], [4.18, 9.75, 29.23], [-0.75, 13.54, 30.0], [1.16, 12.09, 28.9], [-7.9, 6.16, 28.6], [1.04, 7.15, 53.41], [-0.39, 10.6, 52.2], [1.75, 9.09, 51.76], [-3.31, 12.65, 51.71], [-5.85, 12.0, 51.27], [-2.17, 9.42, 50.37], [-6.75, 15.08, 50.33], [-9.63, 14.69, 49.73], [-0.23, 8.04, 49.35], [3.85, 7.59, 49.02], [-5.58, 11.81, 48.68], [-1.54, 11.41, 48.18], [-5.95, 14.54, 47.94], [-8.86, 14.13, 47.33], [0.44, 9.99, 47.31], [4.18, 7.37, 46.37], [1.57, 6.77, 46.2], [-3.41, 10.3, 45.82], [-1.24, 8.77, 45.45], [-6.07, 12.17, 45.28], [-2.38, 12.01, 44.04], [-7.2, 15.41, 43.87], [-5.04, 13.88, 43.49], [3.81, 7.63, 43.13], [1.2, 7.03, 42.96], [-8.89, 14.2, 42.02], [0.41, 10.05, 42.0], [-2.49, 9.67, 41.39], [-6.92, 12.78, 41.1], [-2.85, 12.35, 40.65], [1.51, 6.79, 40.33], [-8.23, 16.14, 39.86], [1.17, 9.48, 39.58], [-1.74, 9.1, 38.97], [-6.26, 14.73, 38.95], [-2.53, 12.11, 38.01], [-5.14, 11.51, 37.84], [3.71, 5.26, 37.47], [-7.95, 13.51, 37.1], [1.05, 7.13, 36.92], [4.74, 6.98, 35.68], [-0.09, 10.38, 35.51], [2.08, 8.85, 35.14], [-2.89, 12.37, 34.77], [-5.5, 11.77, 34.6], [-1.77, 9.17, 33.66], [-6.45, 14.77, 33.45], [-9.54, 14.47, 32.71], [0.2, 7.75, 32.61], [4.06, 7.29, 31.99], [-5.35, 11.54, 31.93], [-1.06, 11.05, 31.55], [-5.8, 14.24, 31.03], [-8.52, 13.78, 30.35], [0.99, 9.62, 30.79], [4.42, 7.02, 29.18], [1.89, 6.37, 28.7], [-3.4, 10.43, 29.58], [-1.9, 8.61, 28.32], [-2.39, 12.5, 28.14]], "relaxed_positions_A": [[1.97, 6.04, 7.07], [6.28, 9.11, 7.46], [-7.91, 10.85, 7.36], [-9.42, 15.61, 7.46], [-8.9, 13.15, 7.34], [-1.82, 8.32, 7.26], [-6.5, 13.44, 7.82], [2.37, 3.72, 7.72], [-0.38, 6.37, 7.6], [-5.43, 11.17, 7.49], [-0.86, 9.65, 9.1], [2.41, 7.29, 9.21], [5.07, 7.51, 9.21], [-0.62, 2.53, 9.38], [-1.61, 4.9, 9.43], [-8.68, 9.75, 9.47], [-6.22, 16.98, 9.41], [-11.96, 12.06, 9.68], [-9.35, 12.22, 9.72], [-6.13, 9.91, 9.72], [-1.57, 8.42, 11.39], [-6.27, 13.47, 11.44], [-9.29, 16.08, 11.41], [-0.59, 6.02, 11.53], [1.91, 6.34, 11.58], [-5.03, 11.22, 11.58], [2.39, 3.88, 11.67], [0.93, 8.78, 11.72], [-12.87, 10.72, 11.73], [-8.79, 13.57, 11.77], [4.42, 9.77, 13.41], [-2.63, 7.52, 13.46], [-5.35, 14.77, 13.48], [-9.54, 11.93, 13.63], [-8.64, 17.1, 13.68], [-12.09, 12.22, 13.68], [-0.83, 2.73, 13.74], [1.89, 9.66, 13.88], [2.63, 7.14, 13.91], [-7.88, 14.66, 13.96], [-5.02, 10.88, 15.6], [2.49, 3.9, 15.66], [-0.97, 5.87, 15.66], [-12.76, 10.79, 15.72], [-1.89, 8.32, 15.8], [-8.8, 13.21, 15.8], [0.61, 8.66, 15.88], [5.85, 8.37, 15.94], [-7.52, 10.98, 15.94], [1.56, 6.22, 16.0], [-7.74, 14.56, 17.64], [-4.51, 12.18, 17.69], [1.56, 2.56, 17.72], [2.85, 7.46, 17.86], [-8.64, 9.77, 17.92], [-1.73, 4.89, 17.92], [-9.76, 12.09, 17.97], [-8.47, 16.99, 18.12], [-2.4, 7.36, 18.14], [0.83, 4.98, 18.19], [-8.47, 13.32, 19.83], [0.61, 8.57, 19.89], [-12.76, 11.17, 19.89], [-7.52, 10.88, 19.95], [-5.02, 11.22, 20.03], [1.89, 6.34, 20.03], [5.85, 8.76, 20.12], [-5.94, 13.68, 20.17], [-9.4, 15.64, 20.17], [-1.89, 8.67, 20.23], [0.96, 4.84, 21.85], [-9.58, 12.4, 21.92], [-8.85, 9.88, 21.9], [-6.1, 16.81, 22.1], [-12.12, 12.17, 22.21], [5.19, 7.37, 22.19], [2.63, 7.63, 22.21], [-1.57, 4.73, 22.32], [-4.29, 12.05, 22.38], [-11.37, 9.74, 22.45], [1.94, 5.97, 24.01], [5.9, 8.83, 24.22], [-7.94, 10.71, 24.06], [-9.34, 15.66, 24.18], [-8.79, 13.2, 24.25], [-1.94, 8.28, 24.22], [-6.3, 13.61, 24.39], [2.4, 3.51, 24.45], [-0.54, 6.14, 24.28], [-5.44, 11.09, 24.41], [-0.79, 9.42, 26.09], [2.24, 7.16, 26.22], [4.91, 7.37, 26.29], [-0.44, 2.8, 26.52], [-1.34, 5.04, 26.3], [1.66, 9.6, 26.11], [-6.51, 16.58, 26.22], [-11.76, 12.11, 26.72], [-9.25, 12.08, 26.47], [-6.27, 9.77, 26.44], [-8.4, 6.04, 7.07], [-4.09, 9.11, 7.46], [2.46, 10.85, 7.36], [-5.97, 5.84, 7.46], [1.46, 13.15, 7.34], [-5.28, 18.09, 7.26], [-3.04, 3.67, 7.82], [-1.09, 13.49, 7.72], [-3.84, 16.14, 7.6], [-1.98, 1.4, 7.49], [-11.23, 9.65, 9.1], [-7.96, 7.29, 9.21], [-5.29, 7.51, 9.21], [-4.08, 12.3, 9.38], [-5.07, 14.67, 9.43], [1.68, 9.75, 9.47], [-2.76, 7.21, 9.41], [-1.6, 12.06, 9.68], [1.01, 12.22, 9.72], [4.23, 9.91, 9.72], [-5.03, 18.2, 11.39], [-2.82, 3.7, 11.44], [-5.83, 6.31, 11.41], [-4.05, 15.8, 11.53], [-8.46, 6.34, 11.58], [-1.58, 1.45, 11.58], [-1.07, 13.65, 11.67], [-9.44, 8.78, 11.72], [-2.51, 10.72, 11.73], [-5.33, 3.8, 11.77], [-5.94, 9.77, 13.41], [-6.08, 17.29, 13.46], [-1.89, 5.0, 13.48], [0.83, 11.93, 13.63], [-5.18, 7.33, 13.68], [-1.73, 12.22, 13.68], [-4.28, 12.5, 13.74], [-8.47, 9.66, 13.88], [-7.74, 7.14, 13.91], [-4.42, 4.89, 13.96], [-1.56, 1.11, 15.6], [-0.97, 13.68, 15.66], [-4.42, 15.64, 15.66], [-2.4, 10.79, 15.72], [-5.35, 18.09, 15.8], [1.56, 13.21, 15.8], [-9.76, 8.66, 15.88], [-4.51, 8.37, 15.94], [2.85, 10.98, 15.94], [-1.89, 16.0, 16.0], [-4.28, 4.79, 17.64], [-1.06, 2.41, 17.69], [-1.89, 12.33, 17.72], [-7.52, 7.46, 17.86], [1.73, 9.77, 17.92], [-5.18, 14.66, 17.92], [0.6, 12.09, 17.97], [-5.02, 7.21, 18.12], [-5.85, 17.13, 18.14], [-2.63, 14.75, 18.19], [1.89, 13.32, 19.83], [-9.76, 8.57, 19.89], [-2.4, 11.17, 19.89], [2.85, 10.88, 19.95], [-1.56, 1.45, 20.03], [-8.47, 6.34, 20.03], [-4.51, 8.76, 20.12], [-2.49, 3.9, 20.17], [-5.94, 5.87, 20.17], [-12.26, 8.67, 20.23], [-2.52, 14.67, 21.85], [0.84, 12.41, 21.95], [1.57, 9.9, 21.92], [-2.63, 7.0, 22.07], [-1.73, 12.23, 22.15], [-5.19, 7.34, 22.17], [-7.74, 7.64, 22.18], [-5.03, 14.55, 22.32], [-0.87, 2.24, 22.44], [-0.97, 9.77, 22.44], [-8.49, 6.04, 24.03], [-4.38, 8.86, 24.1], [2.57, 10.76, 24.08], [-5.89, 5.87, 24.14], [1.6, 13.21, 24.31], [-5.41, 18.07, 24.36], [-2.74, 3.87, 24.54], [-1.07, 13.36, 24.35], [-4.07, 15.8, 24.47], [-1.81, 1.39, 24.73], [-11.18, 9.76, 25.99], [-8.07, 7.19, 26.21], [-5.44, 7.41, 26.17], [-4.4, 12.32, 26.42], [-5.15, 14.65, 26.4], [-8.74, 9.65, 26.3], [-2.96, 6.82, 26.32], [-1.8, 11.77, 26.16], [0.88, 12.0, 26.43], [4.07, 9.77, 26.65], [-1.18, 3.93, 53.43], [-2.61, 7.38, 52.22], [-0.47, 5.86, 51.78], [-5.53, 9.43, 51.74], [-8.07, 8.78, 51.3], [-4.39, 6.19, 50.4], [-8.97, 11.86, 50.36], [-11.84, 11.46, 49.76], [-2.45, 4.82, 49.38], [1.63, 4.37, 49.05], [-7.79, 8.59, 48.7], [-3.76, 8.19, 48.21], [-8.17, 11.31, 47.97], [-11.08, 10.91, 47.36], [-1.77, 6.76, 47.34], [1.96, 4.15, 46.4], [-0.65, 3.55, 46.23], [-5.63, 7.07, 45.85], [-3.46, 5.54, 45.48], [-8.29, 8.94, 45.3], [-4.6, 8.79, 44.07], [-9.42, 12.19, 43.9], [-7.26, 10.66, 43.52], [1.59, 4.4, 43.16], [-1.02, 3.81, 42.99], [-11.11, 10.98, 42.04], [-1.81, 6.82, 42.03], [-4.71, 6.45, 41.42], [-9.14, 9.56, 41.12], [-5.06, 9.12, 40.67], [-0.71, 3.57, 40.35], [-10.45, 12.92, 39.89], [-1.05, 6.26, 39.61], [-3.96, 5.87, 39.0], [-8.48, 11.5, 38.98], [-4.74, 8.88, 38.04], [-7.35, 8.29, 37.87], [1.49, 2.04, 37.49], [-10.16, 10.28, 37.12], [-1.17, 3.91, 36.95], [2.52, 3.75, 35.71], [-2.3, 7.15, 35.54], [-0.14, 5.62, 35.16], [-5.11, 9.14, 34.8], [-7.72, 8.55, 34.63], [-3.99, 5.94, 33.69], [-8.7, 11.52, 33.56], [-11.51, 11.21, 32.86], [-2.03, 4.59, 32.68], [1.85, 4.08, 32.1], [-7.39, 8.23, 31.98], [-3.31, 7.97, 31.57], [-7.81, 10.92, 31.22], [-10.85, 10.65, 30.38], [-1.33, 7.12, 30.1], [2.17, 3.44, 29.22], [-0.48, 3.02, 29.24], [-5.53, 7.1, 28.75], [-3.82, 5.2, 28.56], [-5.7, 11.11, 28.48], [3.43, 10.44, 53.43], [-4.91, 4.12, 52.22], [-2.77, 2.61, 51.78], [-7.83, 6.17, 51.74], [-3.46, 15.29, 51.3], [0.22, 12.71, 50.4], [-11.27, 8.6, 50.36], [-7.24, 17.98, 49.76], [2.15, 11.33, 49.38], [-0.67, 1.11, 49.05], [-3.19, 15.1, 48.7], [-6.06, 4.93, 48.21], [-10.47, 8.05, 47.97], [-6.47, 17.42, 47.36], [-4.08, 3.51, 47.34], [-0.35, 0.89, 46.4], [3.95, 10.07, 46.23], [-1.02, 13.59, 45.85], [1.14, 12.06, 45.48], [-3.68, 15.46, 45.3], [-6.9, 5.53, 44.07], [-11.73, 8.93, 43.9], [-9.56, 7.4, 43.52], [-0.71, 1.15, 43.16], [3.59, 10.32, 42.99], [-6.5, 17.49, 42.04], [-4.12, 3.57, 42.03], [-0.1, 12.96, 41.42], [-4.54, 16.07, 41.12], [-7.37, 5.87, 40.67], [3.9, 10.09, 40.35], [-12.75, 9.66, 39.89], [-3.35, 3.0, 39.61], [0.65, 12.39, 39.0], [-10.78, 8.24, 38.98], [-7.05, 5.63, 38.04], [-2.75, 14.8, 37.87], [6.1, 8.55, 37.49], [-5.56, 16.8, 37.12], [3.44, 10.42, 36.95], [0.22, 0.49, 35.71], [-4.61, 3.9, 35.54], [-2.44, 2.37, 35.16], [-7.41, 5.88, 34.8], [-3.11, 15.06, 34.63], [0.62, 12.46, 33.69], [-10.92, 8.28, 33.55], [-7.0, 17.51, 32.88], [2.61, 11.1, 32.77], [-0.43, 0.74, 32.18], [-2.88, 14.78, 31.96], [-5.6, 4.77, 31.69], [-9.98, 7.58, 31.25], [-6.09, 17.02, 30.48], [-3.63, 3.38, 30.74], [-0.05, 0.44, 29.66], [4.23, 9.74, 29.26], [-0.59, 13.41, 30.0], [1.22, 11.9, 28.96], [-7.94, 6.05, 28.59], [1.12, 7.19, 53.43], [-0.31, 10.63, 52.22], [1.84, 9.12, 51.78], [-3.23, 12.68, 51.74], [-5.76, 12.03, 51.3], [-2.09, 9.45, 50.4], [-6.66, 15.12, 50.36], [-9.54, 14.72, 49.76], [-0.15, 8.08, 49.38], [3.93, 7.62, 49.05], [-5.49, 11.85, 48.7], [-1.46, 11.44, 48.21], [-5.87, 14.57, 47.97], [-8.77, 14.16, 47.36], [0.53, 10.02, 47.34], [4.26, 7.4, 46.4], [1.65, 6.81, 46.23], [-3.32, 10.33, 45.85], [-1.16, 8.8, 45.48], [-5.98, 12.2, 45.3], [-2.3, 12.04, 44.07], [-7.12, 15.45, 43.9], [-4.96, 13.92, 43.52], [3.89, 7.66, 43.16], [1.28, 7.07, 42.99], [-8.8, 14.23, 42.04], [0.49, 10.08, 42.03], [-2.4, 9.7, 41.42], [-6.84, 12.81, 41.12], [-2.76, 12.38, 40.67], [1.6, 6.83, 40.35], [-8.14, 16.17, 39.89], [1.25, 9.52, 39.61], [-1.65, 9.13, 39.0], [-6.17, 14.76, 38.98], [-2.44, 12.14, 38.04], [-5.05, 11.55, 37.87], [3.8, 5.3, 37.49], [-7.86, 13.54, 37.12], [1.13, 7.17, 36.95], [4.82, 7.01, 35.71], [-0.0, 10.41, 35.54], [2.16, 8.88, 35.16], [-2.81, 12.4, 34.8], [-5.42, 11.81, 34.63], [-1.69, 9.2, 33.69], [-6.38, 14.77, 33.47], [-9.44, 14.48, 32.71], [0.33, 7.72, 32.88], [4.19, 7.29, 32.02], [-5.26, 11.56, 31.97], [-0.99, 10.99, 31.59], [-5.71, 14.29, 31.03], [-8.41, 13.75, 30.37], [0.7, 9.21, 30.63], [4.52, 7.05, 29.09], [1.99, 6.4, 28.74], [-3.47, 10.44, 29.71], [-2.26, 8.65, 28.11], [-2.43, 12.54, 28.21]], "largest_force_eV_per_A": 0.047}, "notes_on_the_results": {"warnings": ["The joined cell has rearranged, moving an atom of Se in Sb₂Se₃ by 3.2 Å, and another search could end elsewhere."]}, "run_times": ["structure search with the learned potential PET-MAD and D3 (380 atoms): 1,390 s on 16 vCPUs (AMD EPYC).", "r²SCAN+rVV10 potentials and edges of a bulk crystal in our DFT code, 2 runs (20 to 40 atoms): 16 to 27 s each on 16 vCPUs (AMD EPYC, Intel Xeon).", "HSE06 band edges of a bulk crystal in our DFT code, 2 runs (20 to 40 atoms): 43 to 53 s each on 16 vCPUs (AMD EPYC, Intel Xeon).", "r²SCAN+rVV10 relaxation of a slab in our DFT code, 2 runs (380 atoms): 2,427 to 3,448 s each on 60 vCPUs (Intel Xeon).", "r²SCAN+rVV10 single point of a slab in our DFT code, 2 runs (380 atoms): 412 to 437 s each on 60 vCPUs (Intel Xeon).", "r²SCAN+rVV10 relaxation of a slab in our DFT code, 3 runs (180 to 200 atoms): 336 to 917 s each on 16 vCPUs (Intel Xeon).", "r²SCAN+rVV10 single point of a slab in our DFT code, 3 runs (180 to 200 atoms): 205 to 466 s each on 16 vCPUs (Intel Xeon).", "r²SCAN+rVV10 relaxation of a slab in our DFT code, with no result as it stopped with an error, 4 runs: 442 to 606 s each on 16 vCPUs (Intel Xeon).", "r²SCAN+rVV10 single point of a slab in our DFT code, with no result as it stopped with an error, 4 runs: 419 to 579 s each on 16 vCPUs (Intel Xeon)."]}